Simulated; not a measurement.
{"material": "Cmce Bi₂TeO₆(010) on Pnma MoO₃(100)", "family": "junctions of semiconductors and insulators", "design": {"substrate": "MoO3", "film": "Bi2TeO6", "fit": 1}, "method": "One abrupt interface between two stoichiometric slabs in vacuum, at 0 K, with the film strained to the substrate. Indices are on the axes of each space group's standard setting. Each crystal was relaxed beforehand in r²SCAN+rVV10 in VASP. The learned potential PET-MAD ranked its faces and endings, and with D3 chose the arrangement, and but for magnetic metals and some other magnets set the film's thinning and inner displacements and each slab's far face, which DFT holds as they are. r²SCAN+rVV10 in our DFT code (PAW, 480 eV, dipole correction) relaxed up to 6 Å on each side of the interface, and the same atoms of each slab alone, for up to three pairs of endings. The values are those of the pair with the highest work of separation less the cost of its two cuts, which is the potential's less what the bare slabs gain in DFT. Band edges are those of the unstrained bulk crystals in HSE06, plus any spin–orbit shift from r²SCAN in VASP, lined up by the atoms' potentials in each slab's middle, and followed to the interface along any field there.", "check_against_measurements": {"summary": "The valence offsets were compared with published measurements on 103 pairs, whatever face was measured, and the conduction offsets on 40, many of them derived from measured gaps. They were 0.91 and 0.93 eV off (root mean square). Half of the valence offsets were within 0.38 eV, but 19 missed by over 1 eV, and the worst by 3.9 eV. Sorted afterwards, those with a face that is said to be made neutral by a partly filled plane, or with a warning of a field, did no better than predicting no change, and those with a gap of over 6 eV were about 1.2 eV off. The work and the dipole are unchecked. About a fifth of the library was added after this comparison: most of its magnets, ordered alloys and semimetals, every crystal of over 24 atoms, and those with Pr, Nd or a noble gas.", "properties": {"valence offset": {"bar": "missed, with a mean error in a change of 0.92 eV, against a bar of 0.35 and 1.76 for predicting no change", "least_change_taken_as_resolved": "0.95 eV"}, "conduction offset": {"bar": "missed, with a mean error in a change of 0.70 eV, against a bar of 0.35 and 1.42 for predicting no change", "least_change_taken_as_resolved": "0.95 eV"}}}, "known_limit": "Our DFT code often warns that a k-mesh, which is shifted off Γ, lacks the crystal's symmetry. For 107 bulk crystals with that warning, the HSE06 gaps were within 0.1 eV of VASP's. Its effect on the slabs is untested.", "warnings": ["Nothing tests how far the two crystals would react in time, or whether this interface could be grown. Other faces, endings or oxygen contents can give very different values."], "caution": "Some of these results are doubtful; see the notes after them.", "substrate": {"formula": "MoO3", "space_group": "Pnma", "lattice_lengths_A": [13.616, 3.687, 3.901], "face": "(100)", "cells_in_the_ending": 1, "outer_planes_before_relaxing": "O, MoO at 1.8 Å, O at 2.2 Å", "on_the_relaxed_bare_face": "each element's outermost atom lies at a depth of 0.0 Å for O and 1.7 Å for Mo", "hse06_gap_eV": 3.2, "r2scan_rvv10_gap_without_spin_orbit_coupling_eV": 2.25, "spin_orbit_coupling_included": true, "bare_ionisation_energy_eV": 9.53, "bare_electron_affinity_eV": 6.33}, "film": {"formula": "Bi2TeO6", "space_group": "Cmce", "lattice_lengths_A": [5.362, 16.491, 5.373], "face": "(010)", "cells_in_the_ending": 1, "outer_planes_before_relaxing": "O₂, Bi₂ at 1.3 Å, O₂ at 2.3 Å (the cut goes through a plane of O₄, and leaves it partly filled, with O₂)", "on_the_relaxed_bare_face": "each element's outermost atom lies at a depth of 0.0 Å for O, 1.0 Å for Bi and 4.1 Å for Te", "note": "The lattice lengths are the unstrained crystal's, and the bare levels the strained film's.", "hse06_gap_eV": 2.97, "r2scan_rvv10_gap_without_spin_orbit_coupling_eV": 2.15, "spin_orbit_coupling_included": true, "bare_ionisation_energy_eV": 8.21, "bare_electron_affinity_eV": 5.24}, "fit": "1 cell of Bi₂TeO₆(010) on 2 of MoO₃(100), with [001] along [011], in 28.8 Å² and 102 atoms; the film is strained by +2.8% and −2.9% in the plane and −0.2% along its normal", "values": {"valence_offset_eV": 2.18, "conduction_offset_eV": 1.94, "work_of_separation_J_per_m2": 0.37, "shortest_distance_across_A": 2.73, "interface_dipole_eV": 0.85, "alignment": "staggered (type II), with the lower conduction edge in MoO₃ and the higher valence edge in Bi₂TeO₆"}, "standard_errors": {}, "definitions": {"valence_offset_eV": "The film's valence edge less the substrate's.", "conduction_offset_eV": "The film's conduction edge less the substrate's.", "work_of_separation_J_per_m2": "The energy to part the interface into two relaxed slabs, with the film still strained.", "shortest_distance_across_A": "The shortest distance between an atom of the substrate and one of the film.", "interface_dipole_eV": "How far joining raises the film's levels against the substrate's, from where a common vacuum level puts them."}, "search": ["the learned potential PET-MAD, with D3's dispersion, relaxed 32 placings, and has a work of separation of 0.38 J/m² for this one", "MoO₃ ends, before relaxing and in one cell of its face, in O, MoO at 1.8 Å, O at 2.2 Å", "Bi₂TeO₆ ends, before relaxing and in one cell of its face, in O₂, Bi₂ at 1.3 Å, O₂ at 2.3 Å (the cut goes through a plane of O₄, and leaves it partly filled, with O₂)"], "other_endings": [], "bonding": "shortest distance across 2.73 Å (O–O, the film's atom first); contacts within 1.17 times their covalent radii and 0.7 Å of both atoms' shortest: none", "structure": {"cell_A": [[3.687, 3.901, 0.0], [-3.687, 3.901, 0.0], [0.0, 0.0, 60.48]], "symbols": "O Mo O O O O Mo O O Mo O O O O Mo O O Mo O O O O Mo O O Mo O O O O Mo O O Mo O O O O Mo O O Mo O O O O Mo O O O Bi Bi O O O O Te Te O O O O Bi Bi O O O O Bi Bi O O O O Te Te O O O O Bi Bi O O O O Bi Bi O O O O Te Te O O O O Bi Bi O O", "substrate_atoms": 48, "positions_from_the_learned_potential_A": [[-2.77, 4.01, 7.04], [-2.77, 4.18, 8.69], [0.92, 2.02, 8.91], [-0.93, 3.89, 9.23], [0.92, 3.9, 11.07], [-0.93, 5.78, 11.37], [2.76, 3.61, 11.6], [2.77, 3.77, 13.26], [0.92, 1.82, 13.86], [0.92, 1.65, 15.52], [0.92, 3.82, 15.75], [-0.92, 5.85, 16.05], [0.92, 1.95, 17.87], [-0.92, 3.98, 18.18], [-0.92, 6.15, 18.4], [-0.92, 5.99, 20.07], [-2.77, 4.04, 20.67], [-2.77, 4.18, 22.32], [0.88, 2.01, 22.58], [-0.92, 3.94, 22.89], [0.92, 3.9, 24.88], [-0.94, 5.79, 25.3], [2.77, 3.62, 25.37], [2.92, 3.99, 27.0], [0.92, 4.01, 7.04], [0.92, 4.18, 8.69], [0.92, 5.92, 8.91], [2.76, 3.89, 9.23], [-2.77, 3.9, 11.07], [-0.93, 1.88, 11.37], [-0.92, 3.61, 11.6], [-0.92, 3.77, 13.26], [0.92, 5.72, 13.86], [0.92, 5.55, 15.52], [-2.77, 3.82, 15.75], [-0.92, 1.95, 16.05], [0.92, 5.85, 17.87], [2.77, 3.98, 18.18], [-0.92, 2.25, 18.4], [-0.92, 2.08, 20.07], [0.92, 4.04, 20.67], [0.93, 4.17, 22.33], [0.97, 5.89, 22.59], [2.76, 3.83, 22.89], [-2.76, 3.87, 24.79], [-0.9, 1.86, 24.95], [-0.94, 3.56, 25.33], [-1.11, 3.52, 27.0], [-2.02, 3.51, 53.38], [-0.65, 1.07, 53.44], [-0.06, 7.28, 52.3], [-0.37, 2.81, 52.4], [0.96, 1.04, 51.08], [1.82, 5.64, 51.09], [-0.38, 4.87, 49.88], [1.81, 3.27, 49.64], [-2.21, 5.19, 49.27], [1.46, 5.23, 49.28], [-0.37, 1.63, 48.73], [-2.54, 3.26, 48.9], [-1.82, 5.34, 47.44], [1.11, 5.02, 47.44], [-0.38, 7.08, 46.44], [-0.33, 3.29, 46.43], [1.49, 3.24, 45.14], [-0.35, 5.19, 45.18], [-0.35, 1.29, 45.14], [-2.2, 3.24, 45.12], [1.52, 5.24, 43.86], [-2.22, 5.13, 43.86], [-0.74, 3.09, 42.85], [0.02, 7.3, 42.85], [1.49, 3.18, 41.6], [-0.29, 5.19, 41.31], [-0.36, 3.24, 41.03], [-0.35, 7.14, 41.03], [-2.2, 3.29, 40.46], [-0.41, 1.29, 40.76], [0.03, 3.39, 39.22], [-0.73, 6.97, 39.22], [1.46, 5.13, 38.21], [-2.17, 5.24, 38.21], [-0.35, 5.19, 36.92], [1.49, 3.24, 36.95], [-2.19, 3.24, 36.92], [-0.35, 1.29, 36.89], [-0.32, 7.19, 35.63], [-0.38, 3.18, 35.63], [-2.59, 5.04, 34.62], [1.86, 5.35, 34.62], [-0.34, 4.87, 33.38], [1.81, 3.22, 33.23], [-2.18, 5.2, 32.79], [1.51, 5.15, 32.78], [-0.33, 1.59, 32.17], [-2.5, 3.21, 32.41], [-1.63, 5.49, 31.02], [1.12, 4.67, 31.0], [2.94, 3.2, 29.66], [-0.47, 3.72, 29.62], [1.15, 2.79, 28.76], [0.03, 5.47, 28.66]], "relaxed_positions_A": [[-2.77, 4.01, 7.04], [-2.77, 4.18, 8.69], [0.92, 2.02, 8.91], [-0.93, 3.89, 9.23], [0.92, 3.9, 11.07], [-0.93, 5.78, 11.37], [2.76, 3.61, 11.6], [2.77, 3.77, 13.26], [0.92, 1.82, 13.86], [0.92, 1.65, 15.52], [0.92, 3.82, 15.75], [-0.92, 5.85, 16.05], [0.92, 1.95, 17.87], [-0.92, 3.98, 18.18], [-0.92, 6.15, 18.4], [-0.92, 5.99, 20.07], [-2.77, 4.04, 20.67], [-2.77, 4.2, 22.33], [0.88, 2.03, 22.56], [-0.91, 3.96, 22.86], [0.92, 3.91, 24.78], [-0.93, 5.78, 25.17], [2.78, 3.62, 25.23], [2.98, 3.98, 26.86], [0.92, 4.01, 7.04], [0.92, 4.18, 8.69], [0.92, 5.92, 8.91], [2.76, 3.89, 9.23], [-2.77, 3.9, 11.07], [-0.93, 1.88, 11.37], [-0.92, 3.61, 11.6], [-0.92, 3.77, 13.26], [0.92, 5.72, 13.86], [0.92, 5.55, 15.52], [-2.77, 3.82, 15.75], [-0.92, 1.95, 16.05], [0.92, 5.85, 17.87], [2.77, 3.98, 18.18], [-0.92, 2.25, 18.4], [-0.92, 2.08, 20.07], [0.92, 4.04, 20.67], [0.93, 4.2, 22.33], [0.97, 5.93, 22.55], [2.76, 3.85, 22.87], [-2.76, 3.88, 24.62], [-0.89, 1.87, 24.86], [-0.94, 3.57, 25.22], [-1.14, 3.55, 26.88], [-2.03, 3.53, 53.23], [-0.66, 1.09, 53.29], [-0.07, 7.29, 52.15], [-0.38, 2.82, 52.24], [0.95, 1.06, 50.93], [1.81, 5.65, 50.94], [-0.39, 4.88, 49.72], [1.8, 3.29, 49.49], [-2.22, 5.21, 49.12], [1.45, 5.24, 49.13], [-0.38, 1.65, 48.58], [-2.55, 3.28, 48.75], [-1.83, 5.36, 47.29], [1.1, 5.04, 47.29], [-0.39, 7.1, 46.28], [-0.34, 3.31, 46.28], [1.48, 3.25, 44.99], [-0.36, 5.2, 45.02], [-0.36, 1.3, 44.99], [-2.21, 3.25, 44.97], [1.51, 5.26, 43.7], [-2.23, 5.15, 43.7], [-0.75, 3.11, 42.69], [0.01, 7.32, 42.69], [1.48, 3.19, 41.45], [-0.3, 5.2, 41.16], [-0.37, 3.25, 40.88], [-0.36, 7.15, 40.88], [-2.21, 3.3, 40.3], [-0.42, 1.3, 40.61], [0.02, 3.41, 39.06], [-0.74, 6.99, 39.06], [1.45, 5.15, 38.06], [-2.18, 5.26, 38.05], [-0.36, 5.2, 36.76], [1.48, 3.25, 36.79], [-2.2, 3.25, 36.76], [-0.36, 1.3, 36.74], [-0.33, 7.21, 35.48], [-0.39, 3.19, 35.48], [-2.6, 5.06, 34.47], [1.85, 5.37, 34.47], [-0.36, 4.89, 33.19], [1.79, 3.23, 33.05], [-2.2, 5.22, 32.65], [1.5, 5.17, 32.64], [-0.34, 1.6, 32.05], [-2.5, 3.23, 32.27], [-1.67, 5.5, 30.87], [1.13, 4.71, 30.85], [2.93, 3.2, 29.57], [-0.45, 3.73, 29.53], [1.17, 2.89, 28.58], [-0.04, 5.47, 28.52]], "largest_force_eV_per_A": 0.018}, "notes_on_the_results": {"warnings": ["The slab of Bi₂TeO₆ carries a field, by which its levels are put 0.15 eV higher at the interface than in its middle. The values are less sure for that.", "Bi₂TeO₆'s bare levels, and so the dipole, are those of its partly filled plane, and may be far from a real surface's. So may the line-up, where the crystals hardly bond.", "In the joined cell, through much of the slab of Bi₂TeO₆, some distances between neighbours have changed by about 0.3 Å beyond any strain, so it may no longer have the structure that is named."]}, "run_times": ["structure search with the learned potential PET-MAD and D3 (102 atoms): 249 s on 16 vCPUs (AMD EPYC).", "r²SCAN+rVV10 potentials and edges of a bulk crystal in our DFT code, 2 runs (16 to 18 atoms): 6 to 8 s each on 16 vCPUs (AMD EPYC).", "HSE06 band edges of a bulk crystal in our DFT code, 2 runs (16 to 18 atoms): 13 to 26 s each on 16 vCPUs (Intel Xeon).", "r²SCAN+rVV10 relaxation of a slab in our DFT code, 3 runs (48 to 102 atoms): 144 to 901 s each on 16 vCPUs (Intel Xeon).", "r²SCAN+rVV10 single point of a slab in our DFT code, 3 runs (48 to 102 atoms): 38 to 287 s each on 16 vCPUs (Intel Xeon)."]}